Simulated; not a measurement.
{"formula": "InTa4Te6Se2", "space_group": "Imm2", "property": "magnetic ground state among collinear orders", "method": {"name": "r²SCAN+rVV10", "program": "dft", "known_error": "On insulators without a U in our tests, it told rightly whether a magnet has a net moment or is an antiferromagnet in 124 of 135, missed measured ordered moments by 0.4 μB on average, and gave an order to 9 of 22 that really have none. Its competing phases and elements may have used any of our builds. Put on one zero, their energies agreed within 0.13 meV per atom in nine of ten, but about one magnetic run in fifty ended in another state."}, "notes": ["The moments are spins alone, and a site's is that within a sphere whose radius is about 0.4 of its atom's shortest bond.", "A label such as Ta1 counts that element's sites, in the structure's order.", "The values with spin–orbit coupling rest on a further run, with no atom moved and the spins started along c. All the others leave it out."], "caution": "Some of these results are doubtful; see the notes after them.", "structure": {"cell": {"a": 7.798, "b": 8.037, "c": 11.073}, "sites": [["In", "2a", 0, 0, 0], ["Ta", "4c", 0.1852, 0, 0.4184], ["Ta", "4d", 0, 0.2093, 0.6088], ["Te", "4c", 0.266, 0, 0.6599], ["Te", "4c", 0.2745, 0, 0.1526], ["Te", "4d", 0, 0.2884, 0.8739], ["Se", "4d", 0, 0.2589, 0.3846]], "relaxed_in": "r²SCAN+rVV10", "starting_structure": "a guess, made by putting other elements into another crystal's structure, and relaxing or resizing it with learned potentials"}, "values": {"magnetic_order": "ferromagnetic", "kind_of_order_is_decided_in_this_method": false, "net_moment_μB_per_formula_unit": 1.0, "magnetisation_T": 0.034, "site_moments_μB": {"Ta1": 0.11, "Ta2": 0.18}, "with_spin_orbit": {"sizes_of_spin_moments_μB": {"Ta": 0.14}, "net_spin_moment_μB_per_formula_unit": 0.96}, "without_it_on_the_same_k_points": {"sizes_of_spin_moments_μB": {"Ta": 0.15}, "net_spin_moment_μB_per_formula_unit": 1.0}, "list_of_orders": [{"order": "parallel spins", "energy_meV_per_magnetic_atom": 0}, {"order": "spins opposed in all of the Ta2–Ta2 pairs at 4.67 Å and half at 6.80 Å", "energy_meV_per_magnetic_atom": 0.5}, {"order": "spins opposed in none of the Ta2–Ta2 pairs at 4.67 Å and half at 6.80 Å", "energy_meV_per_magnetic_atom": 0.6}, {"order": "spins opposed in none of the Ta2–Ta2 pairs at 4.67 Å and all at 6.80 Å", "energy_meV_per_magnetic_atom": 1.6}]}, "ground_state": {"method": "r²SCAN+rVV10", "program": "dft", "energy_above_hull_meV_per_atom": 4}, "notes_on_the_results": {"notes": ["By their coarse meshes of k-points, the list's energies can be several meV off.", "The magnetic order is undecided, since the lowest states are too close to rank with confidence. One of them has opposed spins and no net moment, and the values are for another.", "This is the lowest state found from nine collinear starts. The list's distances and energies, per Ta, are from rougher runs with fewer k-points, on the structure relaxed from parallel spins. With the full k-points, and relaxed only where that promised a gain, the best other state lies 0.5 meV per Ta higher. The gap depends on the order: in r²SCAN+rVV10 and on the same k-points, another state, with opposed spins and no net moment, has a gap that is 0.06 eV wider. The list leaves out the state without moments, which lies at +24.", "In r²SCAN+rVV10, a gap as narrow as this crystal's is often half the real one, or less."]}}